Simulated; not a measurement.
{"material": "F-43m AlP(111)A on R-3m RbHoS₂(0001)", "family": "junctions of semiconductors and insulators", "design": {"substrate": "RbHoS2", "film": "AlP", "fit": 1}, "method": "One abrupt interface between two stoichiometric slabs in vacuum, at 0 K, with the film strained to the substrate. Indices are on the axes of each space group's standard setting. Each crystal was relaxed beforehand in r²SCAN+rVV10 in VASP. The learned potential PET-MAD ranked its faces and endings, and with D3 chose the arrangement, and but for magnetic metals and some other magnets set the film's thinning and inner displacements and each slab's far face, which DFT holds as they are. r²SCAN+rVV10 in our DFT code (PAW, 480 eV, dipole correction) relaxed up to 6 Å on each side of the interface, and the same atoms of each slab alone, for up to three pairs of endings. The values are those of the pair with the highest work of separation less the cost of its two cuts, which is the potential's less what the bare slabs gain in DFT. Band edges are those of the unstrained bulk crystals in HSE06, plus any spin–orbit shift from r²SCAN in VASP, lined up by the atoms' potentials in each slab's middle, and followed to the interface along any field there.", "check_against_measurements": {"summary": "The valence offsets were compared with published measurements on 103 pairs, whatever face was measured, and the conduction offsets on 40, many of them derived from measured gaps. They were 0.91 and 0.93 eV off (root mean square). Half of the valence offsets were within 0.38 eV, but 19 missed by over 1 eV, and the worst by 3.9 eV. Sorted afterwards, those with a face that is said to be made neutral by a partly filled plane, or with a warning of a field, did no better than predicting no change, and those with a gap of over 6 eV were about 1.2 eV off. The work and the dipole are unchecked. About a fifth of the library was added after this comparison: most of its magnets, ordered alloys and semimetals, every crystal of over 24 atoms, and those with Pr, Nd or a noble gas.", "properties": {"valence offset": {"bar": "missed, with a mean error in a change of 0.92 eV, against a bar of 0.35 and 1.76 for predicting no change", "least_change_taken_as_resolved": "0.95 eV"}, "conduction offset": {"bar": "missed, with a mean error in a change of 0.70 eV, against a bar of 0.35 and 1.42 for predicting no change", "least_change_taken_as_resolved": "0.95 eV"}}}, "known_limit": "Where our DFT code holds a lanthanide's 4f shell in the core, it uses pslibrary's PAW files with an added f projector. That projector was set by agreement with VASP, so a repeat in VASP isn't wholly independent. Our DFT code often warns that a k-mesh, which is shifted off Γ, lacks the crystal's symmetry. For 107 bulk crystals with that warning, the HSE06 gaps were within 0.1 eV of VASP's. Its effect on the slabs is untested.", "warnings": ["The 4f electrons of Ho are held in the core, as for a trivalent atom, by pslibrary's PAW files with an added f projector that was set by agreement with VASP.", "Nothing tests how far the two crystals would react in time, or whether this interface could be grown. Other faces, endings or oxygen contents can give very different values."], "caution": "Some of these results are doubtful; see the notes after them.", "substrate": {"formula": "RbHoS2", "space_group": "R-3m", "lattice_lengths_A": [4.022, 4.022, 22.815], "face": "(0001)", "cells_in_the_ending": 2, "outer_planes_before_relaxing": "Rb, S₂ at 2.3 Å", "on_the_relaxed_bare_face": "each element's outermost atom lies at a depth of 0.0 Å for Rb, 2.0 Å for S and 3.5 Å for Ho", "hse06_gap_eV": 3.16, "r2scan_rvv10_gap_without_spin_orbit_coupling_eV": 2.62, "spin_orbit_coupling_included": true, "bare_ionisation_energy_eV": 2.09, "bare_electron_affinity_eV": -1.06}, "film": {"formula": "AlP", "space_group": "F-43m", "lattice_lengths_A": [5.464, 5.464, 5.464], "face": "(111)A", "cells_in_the_ending": 4, "outer_planes_before_relaxing": "Al₃, P₄ at 0.8 Å", "on_the_relaxed_bare_face": "each element's outermost atom lies at a depth of 0.0 Å for Al and 0.0 Å for P", "note": "The lattice lengths are the unstrained crystal's, and the bare levels the strained film's.", "hse06_gap_eV": 2.27, "r2scan_rvv10_gap_without_spin_orbit_coupling_eV": 1.86, "spin_orbit_coupling_included": false, "bare_ionisation_energy_eV": 5.69, "bare_electron_affinity_eV": 3.42}, "fit": "4 cells of AlP(111)A on 4 of RbHoS₂(0001), with [10-1] along [1-210], in 56.1 Å² and 104 atoms; the film is strained by +4.1% and +4.1% in the plane and −1.7% along its normal", "values": {"valence_offset_eV": -1.87, "conduction_offset_eV": -2.76, "work_of_separation_J_per_m2": 0.3, "shortest_distance_across_A": 3.5, "interface_dipole_eV": 1.72, "alignment": "staggered (type II), with the lower conduction edge in AlP and the higher valence edge in RbHoS₂"}, "standard_errors": {}, "definitions": {"valence_offset_eV": "The film's valence edge less the substrate's.", "conduction_offset_eV": "The film's conduction edge less the substrate's.", "work_of_separation_J_per_m2": "The energy to part the interface into two relaxed slabs, with the film still strained.", "shortest_distance_across_A": "The shortest distance between an atom of the substrate and one of the film.", "interface_dipole_eV": "How far joining raises the film's levels against the substrate's, from where a common vacuum level puts them."}, "search": ["the learned potential PET-MAD, with D3's dispersion, relaxed 32 placings of 2 pairs of endings, and has a work of separation of 0.41 J/m² for this one", "RbHoS₂(0001) is made neutral by a partly filled outer plane, and ends, before relaxing and in 2 cells of its face, in Rb, S₂ at 2.3 Å", "AlP(111)A is made neutral by a partly filled outer plane, and ends, before relaxing and in 4 cells of its face, in Al₃, P₄ at 0.8 Å", "the potential has no spin, and was given Y in place of Ho"], "other_endings": ["in the same DFT with AlP ending in P, Al₄ at 2.4 Å, which ranks 0.25 J/m² behind: valence offset −2.41 eV, conduction offset −3.30 eV, dipole +2.15 eV and work of separation 0.22 J/m², with a bare ionisation energy of 6.66 eV for AlP and P–Rb nearest across (its joined cell's furthest atom, of P, moved 2.48 Å; less sure, for a field in a slab, charge in r²SCAN's own bands, states deep in a bare slab's gap, a rearranged joined cell and a rearranged bare slab)"], "bonding": "shortest distance across 3.50 Å (P–Rb, the film's atom first); contacts within 1.17 times their covalent radii and 0.7 Å of both atoms' shortest: P–Rb 7.1 per nm² at 3.50–3.75 Å, Al–Rb 7.1 per nm² at 3.76–3.93 Å", "structure": {"cell_A": [[-8.045, 0.0, 0.0], [4.022, -6.967, 0.0], [0.0, 0.0, 60.48]], "symbols": "Rb S S Ho Ho S S Rb Rb S S Ho Ho S S Rb Rb S S Ho Ho S S Rb Rb S S Ho Ho S S Rb Rb S S Ho Ho S S Rb Rb S S Ho Ho S S Rb Al P P P P Al Al Al Al P P P P Al Al Al Al P P P P Al Al Al Al P P P P Al Al Al Al P P P P Al Al Al Al P P P P Al Al Al Al P P P P Al Al Al", "substrate_atoms": 48, "positions_from_the_learned_potential_A": [[-2.04, -3.5, 7.9], [-4.02, -4.64, 9.98], [-2.02, -1.16, 9.96], [0.01, -2.32, 11.43], [-4.04, -2.33, 11.46], [-2.0, -3.47, 12.94], [-0.02, -0.01, 12.94], [-2.01, -1.16, 15.25], [-4.02, -4.64, 15.25], [-4.02, -2.32, 17.59], [-0.0, -2.32, 17.59], [0.0, -0.0, 19.05], [-2.01, -3.48, 19.05], [-2.01, -1.16, 20.52], [-4.02, -4.64, 20.52], [-0.0, -2.32, 22.86], [-4.02, -2.32, 22.86], [-2.03, -3.48, 25.11], [-4.02, -6.96, 25.11], [-4.05, -4.66, 26.66], [-2.0, -1.16, 26.64], [0.0, -2.33, 28.08], [-4.02, -2.32, 28.11], [-1.99, -3.56, 30.19], [-4.05, -0.01, 7.9], [-6.03, -1.16, 9.98], [-0.01, -4.65, 9.96], [2.02, -5.8, 11.43], [-2.03, -5.82, 11.46], [0.01, -6.96, 12.94], [2.0, -3.49, 12.94], [-0.0, -4.64, 15.25], [-6.03, -1.16, 15.25], [-2.01, -5.81, 17.59], [2.01, -5.81, 17.59], [2.01, -3.48, 19.05], [-4.02, -0.0, 19.05], [-0.0, -4.64, 20.52], [-6.03, -1.16, 20.52], [2.01, -5.81, 22.86], [-2.01, -5.81, 22.86], [-4.03, -0.01, 25.11], [-6.02, -3.48, 25.1], [-6.05, -1.18, 26.66], [0.02, -4.64, 26.61], [2.0, -5.8, 28.08], [-2.01, -5.81, 28.05], [-0.06, -6.91, 30.19], [-1.77, -3.37, 52.58], [-1.76, -1.19, 51.74], [-3.65, -4.46, 51.74], [-5.78, -1.04, 51.87], [0.12, -4.45, 51.75], [-1.76, -5.86, 50.91], [0.4, -2.11, 50.92], [2.25, -5.69, 51.28], [-3.92, -2.12, 50.92], [-3.77, -2.2, 48.58], [2.26, -5.69, 48.82], [0.26, -2.2, 48.57], [-1.76, -5.7, 48.57], [-3.77, -6.85, 47.91], [-1.76, -3.37, 47.91], [0.25, -6.85, 47.91], [-5.78, -3.37, 47.91], [-5.78, -3.37, 45.54], [0.25, -6.85, 45.54], [-1.76, -3.37, 45.54], [-3.77, -6.85, 45.54], [-1.76, -1.04, 44.81], [-3.77, -4.53, 44.81], [-5.78, -1.04, 44.81], [0.25, -4.53, 44.81], [0.25, -4.53, 42.44], [-5.78, -1.04, 42.44], [-3.77, -4.53, 42.44], [-1.76, -1.04, 42.44], [-3.77, -2.2, 41.71], [2.26, -5.69, 41.71], [0.25, -2.2, 41.71], [-1.76, -5.69, 41.71], [-1.76, -5.69, 39.34], [0.25, -2.2, 39.34], [2.26, -5.69, 39.34], [-3.77, -2.2, 39.34], [-5.78, -3.37, 38.62], [0.25, -6.85, 38.62], [-1.76, -3.37, 38.62], [-3.77, -6.85, 38.62], [-3.77, -6.85, 36.24], [-1.75, -3.37, 36.23], [0.25, -6.84, 36.23], [-5.78, -3.36, 36.23], [0.25, -4.53, 35.48], [-5.78, -1.03, 35.51], [-3.76, -4.53, 35.51], [-1.75, -1.04, 35.58], [-1.78, -1.05, 33.13], [-3.64, -4.6, 33.11], [-5.78, -0.89, 33.11], [0.16, -4.57, 33.06], [0.4, -2.26, 33.07], [2.28, -5.52, 33.06], [-3.96, -2.31, 33.19]], "relaxed_positions_A": [[-2.04, -3.5, 7.9], [-4.02, -4.64, 9.98], [-2.02, -1.16, 9.96], [0.01, -2.32, 11.43], [-4.04, -2.33, 11.46], [-2.0, -3.47, 12.94], [-0.02, -0.01, 12.94], [-2.01, -1.16, 15.25], [-4.02, -4.64, 15.25], [-4.02, -2.32, 17.59], [0.0, -2.32, 17.59], [0.0, 0.0, 19.05], [-2.01, -3.48, 19.05], [-2.01, -1.16, 20.52], [-4.02, -4.64, 20.52], [0.0, -2.32, 22.86], [-4.02, -2.32, 22.86], [-2.02, -3.48, 25.19], [-4.02, -6.97, 25.19], [-4.05, -4.66, 26.67], [-2.0, -1.16, 26.67], [0.0, -2.33, 28.13], [-4.03, -2.33, 28.13], [-2.0, -3.58, 30.18], [-4.05, -0.01, 7.9], [-6.03, -1.16, 9.98], [-0.01, -4.65, 9.96], [2.02, -5.8, 11.43], [-2.03, -5.82, 11.46], [0.01, -6.96, 12.94], [2.0, -3.49, 12.94], [0.0, -4.64, 15.25], [-6.03, -1.16, 15.25], [-2.01, -5.81, 17.59], [2.01, -5.81, 17.59], [2.01, -3.48, 19.05], [-4.02, 0.0, 19.05], [0.0, -4.64, 20.52], [-6.03, -1.16, 20.52], [2.01, -5.81, 22.86], [-2.01, -5.81, 22.86], [-4.02, -0.01, 25.19], [-6.03, -3.48, 25.18], [-6.06, -1.18, 26.67], [0.01, -4.64, 26.64], [2.0, -5.8, 28.13], [-2.03, -5.81, 28.07], [-0.09, -6.92, 30.18], [-1.77, -3.36, 52.58], [-1.77, -1.17, 51.74], [-3.65, -4.45, 51.73], [-5.78, -1.03, 51.87], [0.12, -4.44, 51.74], [-1.76, -5.85, 50.91], [0.4, -2.1, 50.92], [2.25, -5.68, 51.28], [-3.93, -2.11, 50.92], [-3.77, -2.19, 48.57], [2.26, -5.67, 48.82], [0.26, -2.18, 48.57], [-1.76, -5.68, 48.57], [-3.77, -6.84, 47.91], [-1.76, -3.35, 47.91], [0.25, -6.84, 47.91], [-5.78, -3.35, 47.91], [-5.78, -3.35, 45.54], [0.25, -6.84, 45.54], [-1.76, -3.35, 45.54], [-3.77, -6.84, 45.54], [-1.76, -1.03, 44.81], [-3.77, -4.51, 44.81], [-5.78, -1.03, 44.81], [0.25, -4.51, 44.81], [0.25, -4.51, 42.44], [-5.78, -1.03, 42.44], [-3.77, -4.51, 42.44], [-1.76, -1.03, 42.44], [-3.77, -2.19, 41.71], [2.26, -5.68, 41.71], [0.25, -2.19, 41.71], [-1.76, -5.68, 41.71], [-1.76, -5.67, 39.34], [0.25, -2.19, 39.34], [2.26, -5.67, 39.34], [-3.77, -2.19, 39.34], [-5.78, -3.35, 38.61], [0.25, -6.84, 38.61], [-1.76, -3.35, 38.61], [-3.77, -6.84, 38.61], [-3.77, -6.84, 36.24], [-1.75, -3.36, 36.23], [0.25, -6.84, 36.23], [-5.78, -3.36, 36.25], [0.25, -4.52, 35.45], [-5.78, -1.03, 35.49], [-3.76, -4.53, 35.49], [-1.76, -1.04, 35.55], [-1.76, -1.04, 33.11], [-3.62, -4.59, 33.12], [-5.77, -0.89, 33.11], [0.18, -4.57, 33.06], [0.42, -2.25, 32.97], [2.31, -5.52, 32.96], [-3.92, -2.29, 33.14]], "largest_force_eV_per_A": 0.028}, "notes_on_the_results": {"warnings": ["Alone, the slab of RbHoS₂ has states deep in its gap, as a face that isn't fully reconstructed does. Its bare levels, the dipole and the work may therefore be far from a real surface's, and so may the line-up where the crystals hardly bond.", "The slab of AlP carries a field, by which its levels are put 0.25 eV lower at the interface than in its middle. The values are less sure for that.", "AlP's bare levels, and so the dipole, are those of its partly filled plane, and may be far from a real surface's. So may the line-up, where the crystals hardly bond."]}, "run_times": ["structure search with the learned potential PET-MAD and D3 (104 atoms): 262 s on 16 vCPUs (AMD EPYC).", "r²SCAN+rVV10 potentials and edges of a bulk crystal in our DFT code, 2 runs (2 to 4 atoms): 5 to 12 s each on 16 vCPUs (AMD EPYC).", "HSE06 band edges of a bulk crystal in our DFT code (4 atoms): 28 s on 16 vCPUs (Intel Xeon).", "HSE06 band edges of a bulk crystal in our DFT code (2 atoms): 4 s on 16 vCPUs (AMD EPYC).", "r²SCAN+rVV10 relaxation of a slab in our DFT code, 5 runs (48 to 104 atoms): 41 to 282 s each on 16 vCPUs (AMD EPYC, Intel Xeon).", "r²SCAN+rVV10 single point of a slab in our DFT code, 5 runs (48 to 104 atoms): 25 to 221 s each on 16 vCPUs (AMD EPYC, Intel Xeon)."]}